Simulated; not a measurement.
{"series": "The 180° wall on (10-10), the zigzag inversion boundary IDB*, in AlN, on its own relaxed lattice, with a defect at (0.333, 0.667, 0) and (0.333, 0.667, 0.5) of the non-polar parent's cell, in a supercell of 216 sites", "what_changes": "the defect", "about": "These values are gathered from the members' own records, and the series may have further members that aren't given here. A pair of members is compared in the methods that have both. The methods disagree on it if two put it in opposite orders, each by more than any stated margin, and it's otherwise too close to tell if one is within that margin. Signs are counted likewise. A percentage is null where the mean size is within the margin. Agreement between methods doesn't show that they're right.", "quantities": [{"quantity": "the defect's binding energy to the wall, in eV", "methods_and_checks": ["Plane-wave PAW DFT at 0 K in the DFT code. The structures are r²SCAN+rVV10's, and the other methods are single points on those, scaled to their own lattices. No measured binding energy was found. In cells of 1.5 to 2.25 times the area, those of 54 cases in wurtzites changed on average by 7% of their mean size (one more took another form), three in PbTiO₃ by 27% and nine in HfO₂ by 23%."], "members": [{"member": "Sc in place of Al paired with O in place of N, with a charge of +1", "r²SCAN+rVV10": 0.136, "r²SCAN": 0.13, "PBEsol": 0.139, "LDA": 0.143, "HSE06": 0.148}, {"member": "Sc in place of Al paired with a vacancy of N, with a charge of +1", "r²SCAN+rVV10": 0.213, "r²SCAN": 0.205, "PBEsol": 0.232, "LDA": 0.246, "HSE06": 0.235}], "agreement": {"margin": 0.02, "all methods": {"on_each_member's_sign": {"agree": 2, "disagree": 0}, "on_each_pair's_order": {"agree": 1, "disagree": 0}}, "r²SCAN against r²SCAN+rVV10": {"on_each_member's_sign": {"agree": 2, "disagree": 0}, "on_each_pair's_order": {"agree": 1, "disagree": 0}, "mean_difference": -0.007, "mean_absolute_difference_as_percent_of_the_mean_size": 4.0, "mean_absolute_difference_in_changes_between_members_as_percent_of_their_mean_size": 2.6}, "PBEsol against r²SCAN+rVV10": {"on_each_member's_sign": {"agree": 2, "disagree": 0}, "on_each_pair's_order": {"agree": 1, "disagree": 0}, "mean_difference": 0.011, "mean_absolute_difference_as_percent_of_the_mean_size": 6.3, "mean_absolute_difference_in_changes_between_members_as_percent_of_their_mean_size": 20.8}, "LDA against r²SCAN+rVV10": {"on_each_member's_sign": {"agree": 2, "disagree": 0}, "on_each_pair's_order": {"agree": 1, "disagree": 0}, "mean_difference": 0.02, "mean_absolute_difference_as_percent_of_the_mean_size": 11.5, "mean_absolute_difference_in_changes_between_members_as_percent_of_their_mean_size": 33.8}, "HSE06 against r²SCAN+rVV10": {"on_each_member's_sign": {"agree": 2, "disagree": 0}, "on_each_pair's_order": {"agree": 1, "disagree": 0}, "mean_difference": 0.017, "mean_absolute_difference_as_percent_of_the_mean_size": 9.7, "mean_absolute_difference_in_changes_between_members_as_percent_of_their_mean_size": 13.0}}}, {"quantity": "the barrier of the step through the defect, as the mean of its two directions, less the clean wall's, in eV", "methods_and_checks": ["Plane-wave PAW DFT at 0 K in the DFT code. The structures are r²SCAN+rVV10's, and the other methods are single points on those, scaled to their own lattices. These barriers are for a periodic cell, and none has been checked against a measurement. In AlN eight defects' effects on one changed by 100% of their mean size, on average, in a cell of twice the area. The wall was held flat, so that all the rows of atoms in one plane reverse together. A wall that moves row by row meets lower barriers."], "members": [{"member": "Sc in place of Al paired with O in place of N, with a charge of +1", "r²SCAN+rVV10": 0.172, "r²SCAN": 0.177, "PBEsol": 0.115, "LDA": 0.107, "HSE06": 0.178}, {"member": "Sc in place of Al paired with a vacancy of N, with a charge of +1", "r²SCAN+rVV10": -0.064, "r²SCAN": -0.057, "PBEsol": -0.094, "LDA": -0.1, "HSE06": -0.031}], "agreement": {"margin": 0.02, "all methods": {"on_each_member's_sign": {"agree": 2, "disagree": 0}, "on_each_pair's_order": {"agree": 1, "disagree": 0}}, "r²SCAN against r²SCAN+rVV10": {"on_each_member's_sign": {"agree": 2, "disagree": 0}, "on_each_pair's_order": {"agree": 1, "disagree": 0}, "mean_difference": 0.006, "mean_absolute_difference_as_percent_of_the_mean_size": 5.1, "mean_absolute_difference_in_changes_between_members_as_percent_of_their_mean_size": 0.8}, "PBEsol against r²SCAN+rVV10": {"on_each_member's_sign": {"agree": 2, "disagree": 0}, "on_each_pair's_order": {"agree": 1, "disagree": 0}, "mean_difference": -0.0435, "mean_absolute_difference_as_percent_of_the_mean_size": 36.9, "mean_absolute_difference_in_changes_between_members_as_percent_of_their_mean_size": 11.4}, "LDA against r²SCAN+rVV10": {"on_each_member's_sign": {"agree": 2, "disagree": 0}, "on_each_pair's_order": {"agree": 1, "disagree": 0}, "mean_difference": -0.0505, "mean_absolute_difference_as_percent_of_the_mean_size": 42.8, "mean_absolute_difference_in_changes_between_members_as_percent_of_their_mean_size": 12.3}, "HSE06 against r²SCAN+rVV10": {"on_each_member's_sign": {"agree": 2, "disagree": 0}, "on_each_pair's_order": {"agree": 1, "disagree": 0}, "mean_difference": 0.0195, "mean_absolute_difference_as_percent_of_the_mean_size": 16.5, "mean_absolute_difference_in_changes_between_members_as_percent_of_their_mean_size": 11.4}}}, {"quantity": "the highest climb to pass the defect, in the harder direction, less the clean wall's barrier, in eV", "methods_and_checks": ["Plane-wave PAW DFT at 0 K in the DFT code. The structures are r²SCAN+rVV10's, and the other methods are single points on those, scaled to their own lattices. These barriers are for a periodic cell, and none has been checked against a measurement. In AlN eight defects' effects on one changed by 100% of their mean size, on average, in a cell of twice the area. The wall was held flat, so that all the rows of atoms in one plane reverse together. A wall that moves row by row meets lower barriers."], "members": [{"member": "Sc in place of Al paired with O in place of N, with a charge of +1", "r²SCAN+rVV10": 0.45, "r²SCAN": 0.442, "PBEsol": 0.418, "LDA": 0.431, "HSE06": 0.453}, {"member": "Sc in place of Al paired with a vacancy of N, with a charge of +1", "r²SCAN+rVV10": 0.49, "r²SCAN": 0.47, "PBEsol": 0.48, "LDA": 0.497, "HSE06": 0.484}], "agreement": {"margin": 0.02, "all methods": {"on_each_member's_sign": {"agree": 2, "disagree": 0}, "on_each_pair's_order": {"agree": 1, "disagree": 0}}, "r²SCAN against r²SCAN+rVV10": {"on_each_member's_sign": {"agree": 2, "disagree": 0}, "on_each_pair's_order": {"agree": 1, "disagree": 0}, "mean_difference": -0.014, "mean_absolute_difference_as_percent_of_the_mean_size": 3.0, "mean_absolute_difference_in_changes_between_members_as_percent_of_their_mean_size": 30.0}, "PBEsol against r²SCAN+rVV10": {"on_each_member's_sign": {"agree": 2, "disagree": 0}, "on_each_pair's_order": {"agree": 1, "disagree": 0}, "mean_difference": -0.021, "mean_absolute_difference_as_percent_of_the_mean_size": 4.5, "mean_absolute_difference_in_changes_between_members_as_percent_of_their_mean_size": 55.0}, "LDA against r²SCAN+rVV10": {"on_each_member's_sign": {"agree": 2, "disagree": 0}, "on_each_pair's_order": {"agree": 1, "disagree": 0}, "mean_difference": -0.006, "mean_absolute_difference_as_percent_of_the_mean_size": 2.8, "mean_absolute_difference_in_changes_between_members_as_percent_of_their_mean_size": 65.0}, "HSE06 against r²SCAN+rVV10": {"on_each_member's_sign": {"agree": 2, "disagree": 0}, "on_each_pair's_order": {"agree": 1, "disagree": 0}, "mean_difference": -0.0015, "mean_absolute_difference_as_percent_of_the_mean_size": 1.0, "mean_absolute_difference_in_changes_between_members_as_percent_of_their_mean_size": 22.5}}}]}